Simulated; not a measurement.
{"material": "Pnma SrRuO₃(010) on Fm-3m Ba₂MgWO₆(100)", "family": "metals on semiconductors and insulators", "design": {"substrate": "Ba2MgWO6", "film": "SrRuO3", "fit": 1}, "method": "One abrupt interface between two stoichiometric slabs in vacuum, at 0 K, with the film strained to the substrate. Indices are on the axes of each space group's standard setting. Each crystal was relaxed beforehand in r²SCAN+rVV10 in VASP. The learned potential PET-MAD ranked its faces and endings, and with D3 chose the arrangement, and but for magnetic metals and some other magnets set the film's thinning and inner displacements and each slab's far face, which DFT holds as they are. r²SCAN+rVV10 in our DFT code (PAW, 480 eV, dipole correction) relaxed up to 6 Å on each side of the interface, and the same atoms of each slab alone, for up to three pairs of endings. The values are those of the pair with the highest work of separation less the cost of its two cuts, which is the potential's less what the bare slabs gain in DFT. Band edges are those of the unstrained bulk crystals in HSE06, plus any spin–orbit shift from r²SCAN in VASP, lined up by the atoms' potentials in each slab's middle, and followed to the interface along any field there.", "check_against_measurements": {"summary": "The barriers were compared with published measurements on 249 pairs, whatever face was measured and with a pair's two barriers related by its measured gap, and were 0.45 eV off for electrons and 0.53 for holes (root mean square), with the largest misses on wide gaps. Their differences between two substrates under one metal beat predicting none, though for electrons only narrowly without the gaps of over 5 eV, but those between two metals on one substrate didn't: they were 0.44 eV off against 0.38, though 70% of those measured at 0.2 eV or more had the right sign. The works were compared with those of 62 pairs, mostly from liquid drops on ceramics or glass and then raised by 28% (the median by which the solid metals' calculated surface energies exceed their liquids' measured surface tensions), and were 0.76 J/m² too high on average, most of all on nitrides, SiC and diamond, and their differences were worse than predicting none (1.04 against 0.54 J/m²). The dipole is unchecked. Where two metals' barriers were calculated to differ by 0.65 eV or more, the measured difference was typically a third of that, so a ranking of metals is the calculation's, and may not hold in real contacts. The 25 electron barriers that were calculated at 0.6 eV or less, with 1.5 eV or more for holes, were 0.5 eV too low on average. About a fifth of the library was added after this comparison: most of its magnets, ordered alloys and semimetals, every crystal of over 24 atoms, and those with Pr, Nd or a noble gas. Eleven electron barriers with those metals, seven of them Cr's, were then 0.77 eV off, or 0.43 without Cr on BN, which was 2.2 eV too low. Three more were stopped unfinished.", "properties": {"electron barrier": {"bar": "missed, with an error in a change of substrate of 0.63 eV, against a bar of 0.40 and 1.31 for predicting no change", "least_change_taken_as_resolved": "0.65 eV"}, "hole barrier": {"bar": "missed, with an error in a change of substrate of 0.80 eV, against a bar of 0.40 and 1.71 for predicting no change", "least_change_taken_as_resolved": "0.8 eV"}}, "failed": {"a barrier's change between two metals on one substrate": "an error of 0.44 eV, against a bar of 0.40 and 0.38 for predicting no change", "work of separation": "an error in a change of 1.04 J/m², against a bar of 0.45 and 0.54 for predicting no change"}}, "known_limit": "Against measurements of liquid metals on crystals with a gap, this method's works of separation did worse than predicting no change. They are those of ideal, clean faces, and can be many times the measured ones, above all on diamond, SiC and nitrides. Our DFT code often warns that a k-mesh, which is shifted off Γ, lacks the crystal's symmetry. For 107 bulk crystals with that warning, the HSE06 gaps were within 0.1 eV of VASP's. Its effect on the slabs is untested.", "warnings": ["Nothing tests how far the two crystals would react in time, or whether this interface could be grown. Other faces, endings or oxygen contents can give very different values."], "substrate": {"formula": "Ba2MgWO6", "space_group": "Fm-3m", "lattice_lengths_A": [8.076, 8.076, 8.076], "face": "(100)", "cells_in_the_ending": 1, "outer_planes_before_relaxing": "Ba₂O₂, MgWO₄ at 2.1 Å", "on_the_relaxed_bare_face": "each element's outermost atom lies at a depth of 0.0 Å for O, 0.2 Å for Ba, 2.0 Å for Mg and 2.1 Å for W", "hse06_gap_eV": 4.29, "r2scan_rvv10_gap_without_spin_orbit_coupling_eV": 3.31, "spin_orbit_coupling_included": true, "bare_ionisation_energy_eV": 5.09, "bare_electron_affinity_eV": 0.8}, "film": {"formula": "SrRuO3", "space_group": "Pnma", "lattice_lengths_A": [5.531, 7.848, 5.568], "face": "(010)", "cells_in_the_ending": 1, "outer_planes_before_relaxing": "Ru₂O₂, O₂ at 0.5 Å, Sr₂O₂ at 2.2 Å", "on_the_relaxed_bare_face": "each element's outermost atom lies at a depth of 0.0 Å for O, 0.2 Å for Ru and 2.0 Å for Sr", "note": "The lattice lengths are the unstrained crystal's, and the bare levels the strained film's.", "bare_work_function_eV": 4.96}, "fit": "1 cell of SrRuO₃(010) on 1 of Ba₂MgWO₆(100), with [001] along [011], in 32.6 Å² and 80 atoms; the film is strained by +3.2% and +2.6% in the plane and −3.2% along its normal", "values": {"electron_barrier_eV": 1.45, "hole_barrier_eV": 2.84, "work_of_separation_J_per_m2": 3.14, "shortest_distance_across_A": 1.93, "interface_dipole_eV": 2.72}, "standard_errors": {}, "definitions": {"electron_barrier_eV": "The substrate's conduction edge less the Fermi level.", "hole_barrier_eV": "The Fermi level less the substrate's valence edge.", "work_of_separation_J_per_m2": "The energy to part the interface into two relaxed slabs, with the film still strained.", "shortest_distance_across_A": "The shortest distance between an atom of the substrate and one of the film.", "interface_dipole_eV": "How far joining raises the film's levels against the substrate's, from where a common vacuum level puts them."}, "search": ["the learned potential PET-MAD, with D3's dispersion, relaxed 64 placings of 6 pairs of endings, and has a work of separation of 3.17 J/m² for this one", "Ba₂MgWO₆ ends, before relaxing and in one cell of its face, in Ba₂O₂, MgWO₄ at 2.1 Å", "SrRuO₃ ends, before relaxing and in one cell of its face, in Ru₂O₂, O₂ at 0.5 Å, Sr₂O₂ at 2.2 Å", "in the search, ferromagnetic SrRuO₃ kept its bulk's structure throughout"], "other_endings": ["in the same DFT with Ba₂MgWO₆ ending in MgWO₄, Ba₂O₂ at 2.0 Å and SrRuO₃ ending in Sr₂O₂, Ru₂O₂ at 1.8 Å, O₂ at 2.2 Å, which ranks 0.39 J/m² behind: electron barrier 1.44 eV, hole barrier 2.85 eV, dipole −2.13 eV and work of separation 2.66 J/m², with a bare ionisation energy of 7.36 eV for Ba₂MgWO₆, a bare work function of 2.38 eV for SrRuO₃ and O–W nearest across (its joined cell's furthest atom, of O, moved 0.16 Å)", "in the same DFT with Ba₂MgWO₆ ending in MgWO₄, Ba₂O₂ at 2.0 Å, which ranks 0.78 J/m² behind: electron barrier 1.60 eV, hole barrier 2.69 eV, dipole +0.29 eV and work of separation 2.35 J/m², with a bare ionisation energy of 7.36 eV for Ba₂MgWO₆ and O–W nearest across (its joined cell's furthest atom, of O, moved 0.34 Å)"], "bonding": "shortest distance across 1.93 Å (Ru–O, the film's atom first); contacts within 1.17 times their covalent radii and 0.7 Å of both atoms' shortest: Ru–O 6.1 per nm² at 1.93–2.07 Å, O–Ba 24.5 per nm² at 2.69–3.04 Å", "structure": {"cell_A": [[5.71, 0.0, 0.0], [0.0, 5.71, 0.0], [0.0, 0.0, 43.2]], "symbols": "Mg W O O O O O Ba Ba O Mg W O O O O O Ba Ba O Mg W O O O O O Ba Ba O Mg W O O O O O Ba Ba O Mg W O O O O O Ba Ba O Sr Sr O O O O Ru Ru O O Sr Sr O O O O Ru Ru O O Sr Sr O O O O Ru Ru O O", "substrate_atoms": 50, "positions_from_the_learned_potential_A": [[2.86, 2.86, 6.77], [0.0, 5.71, 6.93], [1.33, 4.38, 6.76], [4.38, 1.33, 6.76], [1.33, 1.33, 6.75], [4.38, 4.38, 6.76], [0.0, 5.71, 8.76], [0.0, 2.85, 8.71], [2.86, 0.0, 8.71], [2.85, 2.85, 8.85], [5.71, 5.71, 10.84], [2.85, 2.86, 10.79], [4.22, 1.49, 10.8], [1.49, 4.22, 10.8], [4.22, 4.22, 10.79], [1.49, 1.49, 10.8], [2.86, 2.86, 12.72], [2.86, -0.0, 12.81], [-0.0, 2.86, 12.81], [0.0, -0.0, 12.9], [2.86, 2.86, 14.83], [0.0, -0.0, 14.83], [1.36, 4.35, 14.83], [4.35, 1.36, 14.83], [1.36, 1.36, 14.83], [4.35, 4.35, 14.83], [0.0, -0.0, 16.76], [-0.0, 2.86, 16.85], [2.86, -0.0, 16.85], [2.86, 2.86, 16.94], [0.0, 0.0, 18.87], [2.86, 2.86, 18.87], [4.22, 1.49, 18.87], [1.49, 4.22, 18.87], [4.22, 4.22, 18.87], [1.49, 1.49, 18.87], [2.85, 2.85, 20.79], [2.85, 0.0, 20.9], [0.0, 2.86, 20.89], [0.02, 0.0, 20.98], [2.87, 2.85, 22.93], [5.7, 5.71, 22.89], [1.36, 4.36, 22.94], [4.34, 1.35, 22.86], [1.35, 1.36, 22.93], [4.36, 4.34, 22.86], [5.61, 0.02, 24.86], [0.0, 2.83, 24.93], [2.86, 5.69, 24.93], [3.01, 2.89, 25.02], [5.68, 3.03, 36.45], [2.86, 0.18, 36.45], [0.31, 0.03, 36.45], [2.53, 2.88, 36.45], [4.11, 4.5, 34.77], [4.44, 1.64, 34.77], [2.85, 2.9, 34.55], [5.7, 0.05, 34.55], [1.58, 1.31, 34.33], [1.25, 4.17, 34.33], [0.01, 2.78, 32.65], [2.83, 5.63, 32.65], [5.39, 0.07, 32.65], [3.16, 2.93, 32.65], [1.25, 4.17, 30.97], [1.58, 1.31, 30.97], [5.7, 0.05, 30.75], [2.85, 2.9, 30.75], [4.44, 1.64, 30.53], [4.11, 4.5, 30.53], [5.68, 3.03, 28.85], [2.86, 0.18, 28.85], [0.31, 0.03, 28.85], [2.53, 2.88, 28.85], [4.11, 4.5, 27.17], [4.44, 1.64, 27.17], [2.85, 2.9, 26.95], [5.7, 0.05, 26.95], [1.58, 1.31, 26.73], [1.25, 4.17, 26.73]], "relaxed_positions_A": [[2.86, 2.86, 6.77], [0.0, 5.71, 6.93], [1.33, 4.38, 6.76], [4.38, 1.33, 6.76], [1.33, 1.33, 6.75], [4.38, 4.38, 6.76], [0.0, 5.71, 8.76], [0.0, 2.85, 8.71], [2.86, 0.0, 8.71], [2.85, 2.85, 8.85], [5.71, 5.71, 10.84], [2.85, 2.86, 10.79], [4.22, 1.49, 10.8], [1.49, 4.22, 10.8], [4.22, 4.22, 10.79], [1.49, 1.49, 10.8], [2.86, 2.86, 12.72], [2.86, 0.0, 12.81], [0.0, 2.86, 12.81], [0.0, 0.0, 12.9], [2.86, 2.86, 14.83], [0.0, 0.0, 14.83], [1.36, 4.35, 14.83], [4.35, 1.36, 14.83], [1.36, 1.36, 14.83], [4.35, 4.35, 14.83], [0.0, 0.0, 16.76], [0.0, 2.86, 16.85], [2.86, 0.0, 16.85], [2.86, 2.86, 16.94], [0.0, 0.0, 18.87], [2.86, 2.86, 18.87], [4.22, 1.49, 18.87], [1.49, 4.22, 18.87], [4.22, 4.22, 18.87], [1.49, 1.49, 18.87], [2.85, 2.86, 20.8], [2.85, 0.0, 20.89], [0.0, 2.86, 20.89], [0.02, 0.01, 20.98], [2.86, 2.86, 22.92], [5.7, 5.72, 22.89], [1.36, 4.36, 22.93], [4.34, 1.36, 22.87], [1.35, 1.37, 22.93], [4.36, 4.35, 22.87], [5.64, 0.02, 24.86], [-0.0, 2.86, 24.95], [2.86, 5.71, 24.95], [2.96, 2.88, 24.98], [5.68, 3.03, 36.51], [2.87, 0.17, 36.51], [0.31, 0.02, 36.51], [2.53, 2.88, 36.51], [4.11, 4.49, 34.83], [4.44, 1.64, 34.83], [2.85, 2.9, 34.61], [5.7, 0.04, 34.61], [1.58, 1.3, 34.39], [1.25, 4.16, 34.39], [0.01, 2.77, 32.71], [2.83, 5.63, 32.71], [5.39, 0.06, 32.71], [3.16, 2.92, 32.71], [1.3, 4.2, 31.01], [1.54, 1.34, 31.02], [5.7, 0.03, 30.77], [2.85, 2.88, 30.78], [4.39, 1.58, 30.55], [4.16, 4.43, 30.55], [5.7, 2.98, 28.84], [2.86, 0.13, 28.84], [0.3, 0.0, 28.86], [2.55, 2.85, 28.86], [4.2, 4.39, 27.1], [4.35, 1.54, 27.1], [2.85, 2.89, 26.9], [5.72, 0.03, 26.93], [1.5, 1.38, 26.81], [1.35, 4.24, 26.81]], "largest_force_eV_per_A": 0.028}, "run_times": ["structure search with the learned potential PET-MAD and D3 (80 atoms): 386 s on 16 vCPUs (AMD EPYC).", "r²SCAN+rVV10 potentials and edges of a bulk crystal in our DFT code (10 atoms): 14 s on 16 vCPUs (AMD EPYC).", "HSE06 band edges of a bulk crystal in our DFT code (10 atoms): 14 s on 16 vCPUs (AMD EPYC).", "r²SCAN+rVV10 relaxation of a slab in our DFT code, 6 runs (30 to 80 atoms): 58 to 1,149 s each on 16 vCPUs (AMD EPYC, Intel Xeon).", "r²SCAN+rVV10 single point of a slab in our DFT code, 6 runs (30 to 80 atoms): 49 to 391 s each on 16 vCPUs (AMD EPYC, Intel Xeon).", "r²SCAN+rVV10 relaxation of a slab in our DFT code (80 atoms): 1,773 s on 16 vCPUs (Intel Xeon).", "r²SCAN+rVV10 single point of a slab in our DFT code (80 atoms): 3,101 s on 16 vCPUs (Intel Xeon)."]}